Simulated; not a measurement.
{"series": "incorporation of an adatom, as the dopant changes (its sublattice: cation sites; crystal: InN; face: (11-20); cover: none)", "what_changes": "the dopant", "about": "These values are gathered from the members' own records, and the series may have further members that aren't given here. A pair of members is compared in the methods that have both. The methods disagree on it if two put it in opposite orders, each by more than any stated margin, and it's otherwise too close to tell if one is within that margin. Signs are counted likewise. A percentage is null where the mean size is within the margin. Agreement between methods doesn't show that they're right.", "quantities": [{"quantity": "the incorporation energy, in eV", "methods_and_checks": ["Plane-wave PAW DFT on slabs in the DFT code, with no zero-point terms. A learned potential proposed the structures, r²SCAN+rVV10 converged them, and any other method is a single point on those. This sort of energy hasn't been checked against measurements. RPBE has no dispersion term, so can put a state that dispersion binds, as it does a large adsorbed molecule, far too high. The methods' agreement is therefore also counted without it."], "members": [{"member": "Be", "r²SCAN+rVV10": -2.24, "HSE06-D3(BJ)": -2.34, "rev-vdW-DF2": -2.39, "RPBE": -2.46}, {"member": "Ga", "note": "Its own record lists a doubt.", "r²SCAN+rVV10": -1.27, "HSE06-D3(BJ)": -1.31, "rev-vdW-DF2": -1.18, "RPBE": -1.18}, {"member": "Ge", "r²SCAN+rVV10": -1.57, "HSE06-D3(BJ)": -1.66, "rev-vdW-DF2": -1.44, "RPBE": -1.44}, {"member": "Mg", "r²SCAN+rVV10": -1.21, "HSE06-D3(BJ)": -1.24, "rev-vdW-DF2": -1.23, "RPBE": -1.32}, {"member": "Sc", "r²SCAN+rVV10": -3.57, "HSE06-D3(BJ)": -3.63, "rev-vdW-DF2": -3.42, "RPBE": -3.37}, {"member": "Si", "note": "Its own record lists a doubt.", "r²SCAN+rVV10": -3.18, "HSE06-D3(BJ)": -3.27, "rev-vdW-DF2": -2.97, "RPBE": -2.97}, {"member": "Zn", "r²SCAN+rVV10": -0.43, "HSE06-D3(BJ)": -0.41, "rev-vdW-DF2": -0.46, "RPBE": -0.45}], "agreement": {"margin": 0.03, "all methods but RPBE": {"on_each_member's_sign": {"agree": 7, "disagree": 0}, "on_each_pair's_order": {"agree": 20, "disagree": 1}}, "all methods": {"on_each_member's_sign": {"agree": 7, "disagree": 0}, "on_each_pair's_order": {"agree": 20, "disagree": 1}}, "HSE06-D3(BJ) against r²SCAN+rVV10": {"on_each_member's_sign": {"agree": 7, "disagree": 0}, "on_each_pair's_order": {"agree": 21, "disagree": 0}, "mean_difference": -0.0557, "mean_absolute_difference_as_percent_of_the_mean_size": 3.2, "mean_absolute_difference_in_changes_between_members_as_percent_of_their_mean_size": 3.7}, "rev-vdW-DF2 against r²SCAN+rVV10": {"on_each_member's_sign": {"agree": 7, "disagree": 0}, "on_each_pair's_order": {"agree": 20, "disagree": 1}, "mean_difference": 0.0543, "mean_absolute_difference_as_percent_of_the_mean_size": 5.8, "mean_absolute_difference_in_changes_between_members_as_percent_of_their_mean_size": 11.1}, "RPBE against r²SCAN+rVV10": {"on_each_member's_sign": {"agree": 7, "disagree": 0}, "on_each_pair's_order": {"agree": 20, "disagree": 1}, "mean_difference": 0.04, "mean_absolute_difference_as_percent_of_the_mean_size": 7.3, "mean_absolute_difference_in_changes_between_members_as_percent_of_their_mean_size": 14.4}}}]}